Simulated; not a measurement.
{"formula": "Fr2H2Se", "space_group": "C2/c", "property": "effective masses", "method": {"name": "r²SCAN+rVV10 without spin–orbit coupling or phonons, as the bare bands' conductivity masses, averaged over each edge's carriers at 300 K", "program": "The DFT code and BoltzTraP2 26.3.1", "known_error": "In our tests against HSE06 with spin–orbit coupling, r²SCAN's mean masses were 8% off for the electrons of 12 semiconductors and 13% off for the holes of nine, which were mostly too light."}, "notes": ["A carrier's mass is the harmonic mean over directions.", "The distance to the next band is the least at one k-point, among the states within 0.1 eV of the edge.", "Spin–orbit coupling on its heavy atoms can change the masses markedly.", "Coordinates of k are in the reciprocal axes of the conventional cell.", "The remaining notes are on the crystal's structure and ground state.", "Nearly all the compounds of Fr from which the hull is built are copies of like elements' compounds, so a missing competing phase is likelier than usual.", "The gap in r²SCAN+rVV10 is typically 20 to 30% too narrow, by our tests."], "values": {"electron_mass_mₑ": 0.47, "electron_masses_by_direction_mₑ": {"along b": 0.45, "at 7° from a": 0.47, "at 7° from the normal to the ab plane": 0.49}, "electron_density_of_states_mass_mₑ": 1.1, "effective_density_of_conduction_states_at_300_K_per_cm3": 3.1e+19, "conduction_bottom_at": "near k = (0.21, 0.22, 0.2)", "distance_to_the_next_conduction_band_eV": 0.48, "hole_mass_mₑ": 2.3, "hole_masses_by_direction_mₑ": {"at 3° from [10−1]": 2.0, "along b": 2.4, "at 3° from [101]": 2.5}, "hole_density_of_states_mass_mₑ": 5.8, "effective_density_of_valence_states_at_300_K_per_cm3": 3.5e+20, "valence_top_at": "zone-boundary point k = (0.5, 0.5, −0.5)", "distance_to_the_next_valence_band_eV": 0.0}, "structure": {"cell": {"a": 10.511, "b": 5.973, "c": 10.419, "beta": 110.67}, "sites": [["Fr", "8f", 0.126, 0.2376, 0.1263], ["H", "8f", 0.225, 0.2945, 0.4816], ["Se", "4e", 0, 0.7317, 0.25]], "relaxed_in": "r²SCAN+rVV10", "starting_structure": "a guess, made by putting other elements into another crystal's structure, with its cell estimated from like compounds, by learned potentials and a fit to DFT's volumes"}, "ground_state": {"method": "r²SCAN+rVV10", "program": "dft", "energy_above_hull_meV_per_atom": 0, "magnetic_order": "none"}, "run_times": {"this_property": ["r²SCAN+rVV10 single point with band energies, 6 runs (10 atoms, 32 k-points): from 15 s (bands at 57 k-points) to 48 s (bands at 205 k-points) on 16 vCPUs (Intel Xeon), summing to 3.6 min.", "r²SCAN+rVV10 single point with band energies (10 atoms, 32 k-points, bands at 1 k-point): 25 s on 4 vCPUs (Intel Xeon).", "BoltzTraP2, band interpolation and Boltzmann transport (10 atoms, 8 bands, 757 irreducible k-points): 32 s on 4 vCPUs (AMD EPYC).", "Together these used 61 vCPU-minutes."]}}